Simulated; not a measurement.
{"formula": "Ba2PdCmO6", "space_group": "Fm-3m", "property": "magnetic ground state among collinear orders", "method": {"name": "r²SCAN", "program": "dft", "known_error": "On compounds of Ce, Yb and the actinides in our tests, it told rightly whether a magnet has a net moment or is an antiferromagnet in 29 of 41, and gave moments to 30 of 43 that have no magnetic order."}, "notes": ["The moments are spins alone, and a site's is that within a sphere whose radius is about 0.4 of its atom's shortest bond.", "The values with spin–orbit coupling rest on a further run, with no atom moved and the spins started along c. All the others leave it out.", "The polarisation is averaged over about 0.1 eV.", "Nearly all the compounds of Cm from which the hull is built are copies of like elements' compounds, so a missing competing phase is likelier than usual.", "The fillings of the 5f orbitals in these states weren't compared, so some of the difference between them may not be a coupling of the spins.", "Without a U, r²SCAN can turn an insulating oxide or halide with moments into a metal.", "r²SCAN can choose the wrong magnetic order in a metal."], "caution": "Some of these results are doubtful; see the notes after them.", "values": {"magnetic_order": "ferromagnetic", "kind_of_order_is_decided_in_this_method": true, "net_moment_μB_per_formula_unit": 6.0, "magnetisation_T": 0.47, "site_moments_μB": {"Pd": 0.13, "Cm": 5.57, "O": -0.05}, "spin_polarisation_at_fermi_level_percent": 100, "whole_band_gap_of_the_insulating_spin_eV": 2.19, "with_spin_orbit": {"sizes_of_spin_moments_μB": {"Cm": 5.29}, "net_spin_moment_μB_per_formula_unit": 5.81}, "without_it_on_the_same_k_points": {"sizes_of_spin_moments_μB": {"Cm": 5.57}, "net_spin_moment_μB_per_formula_unit": 6.0}, "list_of_orders": [{"order": "parallel spins", "energy_meV_per_magnetic_atom": 0}, {"order": "spins opposed in 2/3 of the Cm–Cm pairs at 5.93 Å", "energy_meV_per_magnetic_atom": 27}, {"order": "spins opposed in 1/4 of the Cm–Cm pairs at 5.93 Å", "energy_meV_per_magnetic_atom": 104}, {"order": "spins opposed in half of the Cm–Cm pairs at 5.93 Å", "energy_meV_per_magnetic_atom": 199}]}, "structure": {"cell": {"a": 8.382}, "sites": [["Ba", "8c", 0.25, 0.25, 0.25], ["Pd", "4a", 0, 0, 0], ["Cm", "4b", 0.5, 0.5, 0.5], ["O", "24e", 0.2403, 0, 0]], "relaxed_in": "r²SCAN", "starting_structure": "a guess, made by putting other elements into another crystal's structure, with its cell estimated from like compounds, by learned potentials and a fit to DFT's volumes"}, "ground_state": {"method": "r²SCAN", "program": "dft", "energy_above_hull_meV_per_atom": 9}, "notes_on_the_results": {"notes": ["By their coarse meshes of k-points, the list's energies can be several meV off.", "This is the lowest state found from eight collinear starts. The list's distances and energies, per Cm, are from rougher runs with fewer k-points, on the structure relaxed from parallel spins. With the two compared states relaxed and with the full k-points, the best other state lies 29 meV per Cm higher.", "It is a half-metal, with its gap in the minority spin."]}}